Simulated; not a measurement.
{"formula": "MoO(P2O7)", "space_group": "C2/m", "property": "orbital make-up of the electronic states", "method": {"name": "r²SCAN+rVV10, with Löwdin's projections of the states", "program": "our DFT code", "known_error": "In our tests on 61 crystals, our DFT code and VASP agreed within 0.05 eV on a centre and 1 point on a share nine times in ten, but another choice of orbitals often changes a share by 10 to 60% of itself, and typically moves a centre by 0.1 eV, or by 0.3 for an early metal's d and 0.7 for a metal's p."}, "notes": ["Our DFT code projects the states on free atoms' orbitals, made orthogonal by Löwdin's method, and our own script averages over energy, so counts and shares are approximate.", "A shell's centre is the mean energy of the middle 80% of its filled states, over all its element's atoms, and its marks are the means around their 10% and 90% points. Its count includes its share of the bonds, so a formally empty shell has one too.", "What a shell has below the lowest energy that is counted, as in the 2s bands of N, O and F, is left out, so its count can be short.", "Energies are from the valence-band top, and states are counted down to −12 eV. A shell may have gaps between its marks, so its centre is a mean and needn't be a level. Weight in a distant band can pull a mark far out, and the centre too.", "The shares of the highest filled and the lowest empty state are means over any states that are degenerate with them. Those within 0.3 eV can differ, since a flatter band nearby can outweigh that state.", "The rest of the states lies in shells that aren't named, such as most elements' outer s, or in no orbital, as between the atoms. Most metals' empty p shells aren't projected on, so their neighbours' counts and shares take in part of that weight.", "The remaining notes are on the crystal's structure and ground state.", "The gap in r²SCAN+rVV10 is typically 20 to 30% too narrow, by our tests."], "values": {"filled_shells": {"Mo 4d": {"electrons_per_atom": 3.4, "centre_eV": -4.93, "lower_mark_eV": -8.1, "upper_mark_eV": -2.7}, "P 3p": {"electrons_per_atom": 1.1, "centre_eV": -5.69, "lower_mark_eV": -9.6, "upper_mark_eV": -2.0}, "O 2p": {"electrons_per_atom": 4.9, "centre_eV": -3.23, "lower_mark_eV": -7.3, "upper_mark_eV": -0.7}}, "shares_within_0.3_eV_of_the_valence_band_top_percent": {"O 2p": 96, "P 3p": 2, "the rest": 2}, "shares_within_0.3_eV_of_the_conduction_band_bottom_percent": {"Mo 4d": 66, "O 2p": 24, "P 3p": 4, "the rest": 6}, "shares_of_the_highest_filled_state_percent": {"O 2p": 96, "P 3p": 2, "the rest": 2}, "shares_of_the_lowest_empty_state_percent": {"Mo 4d": 68, "O 2p": 21, "P 3p": 4, "the rest": 7}}, "structure": {"cell": {"a": 15.203, "b": 5.151, "c": 6.902, "beta": 102.74}, "sites": [["Mo", "4i", 0.0976, 0, 0.2933], ["P", "4i", 0.3371, 0, 0.9534], ["P", "4i", 0.3421, 0, 0.3881], ["O", "4i", 0.0144, 0, 0.7583], ["O", "4i", 0.2392, 0, 0.8815], ["O", "4i", 0.2428, 0, 0.3633], ["O", "4i", 0.3747, 0, 0.1876], ["O", "8j", 0.1106, 0.2649, 0.1085], ["O", "8j", 0.1111, 0.2623, 0.5003]], "relaxed_in": "r²SCAN+rVV10", "starting_structure": "a guess, made by putting other elements into another crystal's structure, and relaxing or resizing it with learned potentials"}, "ground_state": {"method": "r²SCAN+rVV10", "program": "our DFT code", "energy_above_hull_meV_per_atom": 0, "magnetic_order": "none"}, "run_times": {"this_property": ["Our DFT code, r²SCAN+rVV10 single point with density of states (22 atoms, 100 k-points, 1,296-point k-mesh for the density of states): 53 s on 16 vCPUs (AMD EPYC)."]}}